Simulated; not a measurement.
{"property": "how strain changes a point defect's energies", "host": "α-Al2O3", "formula": "Al2O3", "defect": "Ga on a site of Al paired with a vacancy of O", "symbol": "Ga_Al–v_O", "method": "Plane-wave PAW DFT, in a supercell of 190 sites with one k-point away from Γ, Gaussian smearing of 0.01 eV and no symmetry, at 0 K and without vibrations, dispersion or spin–orbit coupling. Each charge starts from its own lowest site, structure and spin, which a search of many sites, rebonded shapes and random moves had found in r²SCAN and HSE06, without strain and with an older build. HSE06 relaxed the atoms to 0.005 eV/Å without strain, and to 0.01 at each strain of the series. DD-r²SCAN and r²SCAN each moved the atoms again, without strain. Each method has its own lattice and elastic constants, and its cutoff's middle is 510 eV in HSE06, 570 eV in DD-r²SCAN and 570 eV in r²SCAN. DD-r²SCAN is a dielectric-dependent global hybrid on r²SCAN, whose 32.2% of exact exchange is the inverse of r²SCAN's optical permittivity. G₀W₀ gives only the slope of the host's gap, on r²SCAN's orbitals and lattice and among 4×4×4 k-points. Each relaxed cell was searched for lower electronic states, with an open shell's net spin held. A strained one starts from the unstrained structure and magnetic order, so another form may come lower under strain. Dipoles come from the stress less the perfect supercell's, averaged over the defect's own symmetry. Charged formation energies have Kumagai and Oba's correction, with r²SCAN's static permittivity and its slope in the strain. Their dipoles take the band edge's own slope, in place of the program's estimated offset.", "known_error": "Against measurements, and as a share of their mean size, HSE06 missed the volumes of 12 dopants in Si, Ge, GaAs and diamond by 20% on average, the pressure shifts of 16 levels in Si, Ge, GaAs and InP by 19%, and the traceless dipoles of 6 defects in Si and diamond by 26%, with every clear sign right. Most of those levels' shifts are largely the band's own. No other host was checked, and so no oxide or nitride.", "definitions": "Strain and stress are positive in tension. The conventional cell's a lies along x and its b in the plane of x and y, and tensors are listed as xx, yy, zz, yz, xz and xy. The elastic dipole is minus the formation energy's slope in the strain, with the atoms' chemical potentials fixed. The relaxation volume is that energy's slope in the pressure, where 1 Å³ is 6.24 meV/GPa. It's the crystal's change of volume at a fixed number of sites. An atom's listed neighbours are only its nearest, and may leave out bonds that are over about a tenth longer. So these volumes and the series leave out the new site that a vacancy's atom may take elsewhere, which its formation volume and enthalpy would include. A charged defect's values depend on where its electrons go, and have the Fermi level tied to the valence band's top unless they name the conduction band. Where a strain splits either edge, dipoles and slopes take its mean, while the series takes the highest valence state and the lowest conduction one. Under biaxial strain the crystal is a film on the named plane with a free face, and under uniaxial stress a bar along the named direction with free sides, both by linear elasticity. Slopes are for the printed orientation under each equivalent plane or direction. The series takes at each sign the one that lowers the energy most, as if the defect could turn. Each charge is oriented and turned by itself, so the difference of two charges' printed slopes needn't be a level's. The values hold only for the printed form and its copies under the host's symmetry. Any form on an unlike site or along an unlike bond wasn't strained, though it can lie close in energy and have slopes of the other sign.", "notes": ["By the search it can also take the charge -2, at which it wasn't strained.", "All the methods share a supercell and k-point that needn't have the host's symmetry. Where an unpaired electron has nearly equal orbitals to choose from, that can pick one or turn the dipole."], "host_crystal": {"space_group": "R-3c", "a_b_c_Å": {"HSE06": [4.753, 4.753, 12.98], "DD-r²SCAN": [4.719, 4.719, 12.89], "r²SCAN": [4.759, 4.759, 12.996]}, "volume_per_atom_Å3": {"HSE06": 8.46, "DD-r²SCAN": 8.29, "r²SCAN": 8.5}, "bulk_modulus_GPa": {"HSE06": 258, "DD-r²SCAN": 277, "r²SCAN": 255}, "elastic_constants_in_HSE06_GPa": {"C11": 500, "C12": 166, "C13": 121, "C14": 21, "C24": -21, "C33": 503, "C44": 150, "C56": 21, "C66": 167}, "band_gap_eV": {"HSE06": 8.17, "DD-r²SCAN": 10.51, "r²SCAN": 7.15}, "gap_under_pressure_meV_per_GPa": {"HSE06": 51.3, "DD-r²SCAN": 50.2, "r²SCAN": 49.6, "G₀W₀": 56.8}, "dipole_to_add_per_unit_charge_for_the_conduction_band_in_HSE06_eV": [17.6, 17.6, 5.3, 0.0, 0.0, 0.0]}, "states": [{"charge": 2, "net_spin_μB": 0, "structure_in_HSE06": {"point_group_within_0.1_Å": "1", "in_words": "One Ga has 5 O at 1.81 to 2.05 Å, and lies 0.20 Å from a site of Al, which in the perfect crystal has 6 neighbours at a mean 1.91 Å. A site of O, which in the perfect crystal has 4 neighbours at a mean 1.91 Å, is empty, with 3 Al at 2.15 to 2.17 Å and 1 Ga at 2.16 Å from its middle. The host's other largest moves are Al by 0.32 Å.", "nearest_atoms_Å": ["Ga 0.78 -0.01 0.75", "O 2.45 -0.10 1.45", "O -0.12 1.50 1.37", "O -0.31 -1.41 1.39", "O 1.33 -1.21 -0.76", "O 1.31 1.24 -0.79", "Al -1.84 1.59 -1.75", "Al 0.81 0.03 -2.19", "Al -1.86 -1.58 0.26"]}, "Bader_charges_and_volumes_in_HSE06": "Ga +1.99 e and 7.7 Å³; the perfect host's Al +2.59 e and 3.1 Å³; the perfect host's O -1.72 e and 12.0 Å³", "elastic_dipole_eV": {"HSE06": [5.3, 5.2, 19.4, -4.3, -0.4, 0.1], "DD-r²SCAN": [5.4, 5.2, 19.7, -4.4, -0.4, 0.1], "r²SCAN": [5.3, 5.2, 19.6, -4.1, -0.4, 0.1]}, "relaxation_volume_Å3": {"HSE06": 6.4, "DD-r²SCAN": 6.0, "r²SCAN": 6.5}, "relaxation_volume_with_the_Fermi_level_at_the_conduction_band_Å3": {"HSE06": 22.9, "DD-r²SCAN": 22.1, "r²SCAN": 22.4}, "slopes_of_the_formation_energy": {"meV_per_%_of_biaxial_strain": {"(0 0 1)": {"HSE06": -12, "DD-r²SCAN": -11, "r²SCAN": -12}}, "meV_per_%_of_strain_under_uniaxial_stress": {"[1 0 0]": {"HSE06": -13, "DD-r²SCAN": -14, "r²SCAN": -13}, "[0 1 0]": {"HSE06": 2, "DD-r²SCAN": 3, "r²SCAN": 2}, "[1 1 0]": {"HSE06": -2, "DD-r²SCAN": -1, "r²SCAN": -2}}}}, {"charge": 0, "net_spin_μB": 0, "structure_in_HSE06": {"point_group_within_0.1_Å": "1", "in_words": "One Ga has 2 O at 1.95 to 1.97 Å, 2 O at 2.17 to 2.21 Å and 1 Al at 2.66 Å, and lies 0.54 Å from a site of Al, which in the perfect crystal has 6 neighbours at a mean 1.91 Å. A site of O, which in the perfect crystal has 4 neighbours at a mean 1.91 Å, is empty, with 1 Ga at 1.35 Å and 3 Al at 1.91 to 2.08 Å from its middle.", "nearest_atoms_Å": ["Ga 0.37 -0.51 0.23", "Al 0.58 1.92 -1.11", "O 2.25 -0.73 -0.26", "O -0.20 -2.34 -0.25", "Al -1.88 0.51 -1.58", "Al -1.90 0.50 1.17", "O 1.29 0.44 1.94", "O -0.96 -0.83 1.97"]}, "Bader_charges_and_volumes_in_HSE06": "Ga +0.75 e and 14.1 Å³", "elastic_dipole_eV": {"HSE06": [5.3, -1.5, 2.7, 0.5, -0.9, 1.4], "DD-r²SCAN": [5.2, -2.0, 2.3, 0.6, -0.9, 1.4], "r²SCAN": [5.3, -1.7, 2.7, 0.5, -0.9, 1.5]}, "relaxation_volume_Å3": {"HSE06": 1.3, "DD-r²SCAN": 1.1, "r²SCAN": 1.3}, "slopes_of_the_formation_energy": {"meV_per_%_of_biaxial_strain": {"(0 0 1)": {"HSE06": -25, "DD-r²SCAN": -21, "r²SCAN": -23}}, "meV_per_%_of_strain_under_uniaxial_stress": {"[1 0 0]": {"HSE06": -52, "DD-r²SCAN": -53, "r²SCAN": -53}, "[0 1 0]": {"HSE06": 30, "DD-r²SCAN": 32, "r²SCAN": 32}, "[1 1 0]": {"HSE06": -4, "DD-r²SCAN": -2, "r²SCAN": -4}}}}, {"charge": -1, "net_spin_μB": 1, "structure_in_HSE06": {"point_group_within_0.04_Å": "1", "in_words": "One Ga has 1 O at 1.99 Å, 2 O at 2.17 to 2.21 Å and 2 Al at 2.51 to 2.58 Å, and lies 0.80 Å from a site of Al, which in the perfect crystal has 6 neighbours at a mean 1.91 Å. A site of O, which in the perfect crystal has 4 neighbours at a mean 1.91 Å, is empty, with 1 Ga at 1.11 Å and 3 Al at 1.96 to 2.05 Å from its middle. The largest moments, in μB, are 0.29 on Ga, 0.18 on Al and 0.12 on Al.", "nearest_atoms_Å": ["Ga 0.34 0.41 -0.17", "Al 0.64 -1.84 1.08", "O 2.25 0.80 0.21", "Al -1.81 -0.43 1.50", "Al -1.80 -0.29 -1.27", "O -0.17 2.48 0.21", "O 1.31 -0.35 -2.00"]}, "Bader_charges_and_volumes_in_HSE06": "Ga +0.25 e and 15.4 Å³", "elastic_dipole_eV": {"HSE06": [11.9, 9.0, 9.3, -3.8, 3.0, -5.3], "DD-r²SCAN": [12.7, 8.5, 9.1, -4.0, 3.4, -5.7], "r²SCAN": [11.4, 8.8, 9.1, -3.8, 2.9, -5.4]}, "relaxation_volume_Å3": {"HSE06": 6.3, "DD-r²SCAN": 5.8, "r²SCAN": 6.1}, "relaxation_volume_with_the_Fermi_level_at_the_conduction_band_Å3": {"HSE06": -2.0, "DD-r²SCAN": -2.2, "r²SCAN": -1.8}, "slopes_of_the_formation_energy": {"meV_per_%_of_biaxial_strain": {"(0 0 1)": {"HSE06": -164, "DD-r²SCAN": -168, "r²SCAN": -160}}, "meV_per_%_of_strain_under_uniaxial_stress": {"[1 0 0]": {"HSE06": -83, "DD-r²SCAN": -94, "r²SCAN": -81}, "[0 1 0]": {"HSE06": -109, "DD-r²SCAN": -111, "r²SCAN": -109}, "[1 1 0]": {"HSE06": 19, "DD-r²SCAN": 27, "r²SCAN": 21}}}}], "levels": [{"transition": "(+2/0)", "notes": ["These charges' lowest forms are different centres, on unlike sites, along unlike axes or with their parts exchanged. So this level and its shifts hold only if the defect can move from one to the other."], "above_the_valence_band_eV": {"HSE06": 3.23, "DD-r²SCAN": 4.29, "r²SCAN": 2.4}, "growth_of_its_distance_from_the_valence_band_meV_per_GPa": {"HSE06": -16, "DD-r²SCAN": -15, "r²SCAN": -16}, "growth_of_its_distance_from_the_conduction_band_meV_per_GPa": {"HSE06": 67, "DD-r²SCAN": 66, "r²SCAN": 66}}, {"transition": "(0/-1)", "above_the_valence_band_eV": {"HSE06": 7.2, "DD-r²SCAN": 8.48, "r²SCAN": 6.33}, "growth_of_its_distance_from_the_valence_band_meV_per_GPa": {"HSE06": 31, "DD-r²SCAN": 29, "r²SCAN": 30}, "growth_of_its_distance_from_the_conduction_band_meV_per_GPa": {"HSE06": 21, "DD-r²SCAN": 21, "r²SCAN": 20}}], "agreement_of_the_methods": "Each of the defect's volumes and slopes has 3 methods. Of the 18 that aren't close to zero, they agree on every sign, and their range is a median 6% of the largest size. They agree on the order of the charges' volumes.", "series_in_HSE06": {"hydrostatic_pressure": {"volume_change_%": [-1.5, 0.0, 1.5], "pressure_GPa": [3.99, 0.0, -3.74], "band_gap_eV": [8.369, 8.17, 7.973], "charge_+2": {"change_in_formation_energy_meV": [154, 0, -156], "the_same_at_the_conduction_band_meV": [552, 0, -550], "mean_distance_from_Ga_to_its_4_nearest_O_Å": [1.881, 1.889, 1.897], "mean_distance_from_an_empty_site_of_O_to_its_neighbours_Å": [2.143, 2.159, 2.175]}, "charge_0": {"change_in_formation_energy_meV": [28, 0, -37], "mean_distance_from_Ga_to_its_3_nearest_O_Å": [2.018, 2.03, 2.043], "mean_distance_from_an_empty_site_of_O_to_its_neighbours_Å": [1.826, 1.841, 1.856]}, "charge_-1": {"change_in_formation_energy_meV": [146, 0, -155], "mean_distance_from_Ga_to_its_3_nearest_O_Å": [2.105, 2.121, 2.138], "mean_distance_from_an_empty_site_of_O_to_its_neighbours_Å": [1.762, 1.776, 1.791]}, "(+2/0)_between_different_centres_above_the_valence_band_eV": [3.165, 3.228, 3.288], "(0/-1)_above_the_valence_band_eV": [7.313, 7.195, 7.076]}, "biaxial_strain_on_(0 0 1)": {"strain_%": [-2.0, -1.0, 0.0, 1.0, 2.0], "stress_GPa": [-13.01, -6.29, 0.0, 5.88, 11.37], "volume_change_per_unit_strain": 1.52, "band_gap_eV": [8.594, 8.408, 8.17, 7.843, 7.519], "rise_of_the_valence_top_beyond_its_mean_slope_meV": [222, 88, 0, -2, -6], "charge_+2": {"change_in_formation_energy_meV": [434, 179, 0, -22, -63], "the_same_at_the_conduction_band_meV": [1282, 655, 0, -676, -1365], "mean_distance_from_Ga_to_its_4_nearest_O_Å": [1.87, 1.88, 1.889, 1.899, 1.909], "mean_distance_from_an_empty_site_of_O_to_its_neighbours_Å": [2.125, 2.142, 2.159, 2.176, 2.192]}, "charge_0": {"change_in_formation_energy_meV": [24, 18, 0, -31, -76], "mean_distance_from_Ga_to_its_3_nearest_O_Å": [2.003, 2.016, 2.03, 2.045, 2.061], "mean_distance_from_an_empty_site_of_O_to_its_neighbours_Å": [1.808, 1.824, 1.841, 1.858, 1.875]}, "charge_-1": {"change_in_formation_energy_meV": [-2, 45, 0, -193, -432], "mean_distance_from_Ga_to_its_3_nearest_O_Å": [2.097, 2.106, 2.121, 2.152, 2.187], "mean_distance_from_an_empty_site_of_O_to_its_neighbours_Å": [1.748, 1.763, 1.776, 1.79, 1.805]}, "(+2/0)_between_different_centres_above_the_valence_band_eV": [3.023, 3.148, 3.228, 3.224, 3.221], "(0/-1)_above_the_valence_band_eV": [7.169, 7.221, 7.195, 7.034, 6.839]}, "uniaxial_stress_along_[1 0 0]_unless_another_is_named": {"strain_%": [-1.0, 0.0, 1.0], "stress_GPa": [-4.3, 0.0, 4.23], "volume_change_per_unit_strain": 0.53, "band_gap_eV": [8.242, 8.17, 8.053], "rise_of_the_valence_top_beyond_its_mean_slope_meV": [40, 0, 0], "charge_+2": {"direction": ["[0 1 0]", null, "[1 0 0]"], "change_in_formation_energy_meV": [74, 0, -18], "the_same_at_the_conduction_band_meV": [218, 0, -252], "mean_distance_from_Ga_to_its_4_nearest_O_Å": [1.883, 1.889, 1.891], "mean_distance_from_an_empty_site_of_O_to_its_neighbours_Å": [2.154, 2.159, 2.168]}, "charge_0": {"direction": ["[0 1 0]", null, "[1 0 0]"], "change_in_formation_energy_meV": [-32, 0, -56], "mean_distance_from_Ga_to_its_3_nearest_O_Å": [2.026, 2.03, 2.033], "mean_distance_from_an_empty_site_of_O_to_its_neighbours_Å": [1.838, 1.841, 1.85]}, "charge_-1": {"direction": ["[1 1 0]", null, "[0 1 0]"], "change_in_formation_energy_meV": [-63, 0, -120], "mean_distance_from_Ga_to_its_3_nearest_O_Å": [2.116, 2.121, 2.136], "mean_distance_from_an_empty_site_of_O_to_its_neighbours_Å": [1.772, 1.776, 1.78]}, "(+2/0)_between_different_centres_above_the_valence_band_eV": [3.175, 3.228, 3.209], "(0/-1)_above_the_valence_band_eV": [7.164, 7.195, 7.132]}}, "run_times": ["HSE06 relaxation and search for lower states of the perfect supercell, in the DFT code (190 atoms): 35 s on one H200.", "HSE06 relaxation and search for lower states, in the DFT code, 3 runs (189 atoms): 29 to 40 s each on one H100.", "HSE06 relaxations and searches for lower states under strain of the perfect supercell, in the DFT code (190 atoms): 43 s on one H100.", "HSE06 relaxations and searches for lower states under strain of the perfect supercell, in the DFT code, 4 runs (190 atoms): 38 to 74 s each on one H200.", "HSE06 relaxations and searches for lower states under strain, in the DFT code, 3 runs (189 atoms): 141 to 213 s each on one H100.", "DD-r²SCAN relaxation and search for lower states of the perfect supercell, in the DFT code (190 atoms): 36 s on one H200.", "DD-r²SCAN relaxation and search for lower states, in the DFT code, 3 runs (189 atoms): 35 to 55 s each on one H100.", "r²SCAN relaxation and search for lower states of the perfect supercell, in the DFT code (190 atoms): 118 s on 8 vCPUs (AMD EPYC).", "r²SCAN relaxation and search for lower states, in the DFT code, 3 runs (189 atoms): 130 to 339 s each on 8 vCPUs (AMD EPYC 9755)."]}